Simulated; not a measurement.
{"material": "Fm-3m Co₂MnSi(110) on P4/nmm SrTiN₂(001)", "family": "metals on semiconductors and insulators", "design": {"substrate": "SrTiN2", "film": "Co2MnSi", "fit": 1}, "method": "One abrupt interface between two stoichiometric slabs in vacuum, at 0 K, with the film strained to the substrate. Indices are on the axes of each space group's standard setting. Each crystal was relaxed beforehand in r²SCAN+rVV10 in VASP. The learned potential PET-MAD ranked its faces and endings, and with D3 chose the arrangement, and but for magnetic metals and some other magnets set the film's thinning and inner displacements and each slab's far face, which DFT holds as they are. r²SCAN+rVV10 in our DFT code (PAW, 480 eV, dipole correction) relaxed up to 6 Å on each side of the interface, and the same atoms of each slab alone, for up to three pairs of endings. The values are those of the pair with the highest work of separation less the cost of its two cuts, which is the potential's less what the bare slabs gain in DFT. Band edges are those of the unstrained bulk crystals in HSE06, plus any spin–orbit shift from r²SCAN in VASP, lined up by the atoms' potentials in each slab's middle, and followed to the interface along any field there.", "check_against_measurements": {"summary": "The barriers were compared with published measurements on 249 pairs, whatever face was measured and with a pair's two barriers related by its measured gap, and were 0.45 eV off for electrons and 0.53 for holes (root mean square), with the largest misses on wide gaps. Their differences between two substrates under one metal beat predicting none, though for electrons only narrowly without the gaps of over 5 eV, but those between two metals on one substrate didn't: they were 0.44 eV off against 0.38, though 70% of those measured at 0.2 eV or more had the right sign. The works were compared with those of 62 pairs, mostly from liquid drops on ceramics or glass and then raised by 28% (the median by which the solid metals' calculated surface energies exceed their liquids' measured surface tensions), and were 0.76 J/m² too high on average, most of all on nitrides, SiC and diamond, and their differences were worse than predicting none (1.04 against 0.54 J/m²). The dipole is unchecked. Where two metals' barriers were calculated to differ by 0.65 eV or more, the measured difference was typically a third of that, so a ranking of metals is the calculation's, and may not hold in real contacts. The 25 electron barriers that were calculated at 0.6 eV or less, with 1.5 eV or more for holes, were 0.5 eV too low on average. About a fifth of the library was added after this comparison: most of its magnets, ordered alloys and semimetals, every crystal of over 24 atoms, and those with Pr, Nd or a noble gas. Eleven electron barriers with those metals, seven of them Cr's, were then 0.77 eV off, or 0.43 without Cr on BN, which was 2.2 eV too low. Three more were stopped unfinished.", "properties": {"electron barrier": {"bar": "missed, with an error in a change of substrate of 0.63 eV, against a bar of 0.40 and 1.31 for predicting no change", "least_change_taken_as_resolved": "0.65 eV"}, "hole barrier": {"bar": "missed, with an error in a change of substrate of 0.80 eV, against a bar of 0.40 and 1.71 for predicting no change", "least_change_taken_as_resolved": "0.8 eV"}}, "failed": {"a barrier's change between two metals on one substrate": "an error of 0.44 eV, against a bar of 0.40 and 0.38 for predicting no change", "work of separation": "an error in a change of 1.04 J/m², against a bar of 0.45 and 0.54 for predicting no change"}}, "known_limit": "Against measurements of liquid metals on crystals with a gap, this method's works of separation did worse than predicting no change. They are those of ideal, clean faces, and can be many times the measured ones, above all on diamond, SiC and nitrides.", "warnings": ["Nothing tests how far the two crystals would react in time, or whether this interface could be grown. Other faces, endings or oxygen contents can give very different values."], "substrate": {"formula": "SrTiN2", "space_group": "P4/nmm", "lattice_lengths_A": [3.877, 3.877, 7.692], "face": "(001)", "cells_in_the_ending": 1, "outer_planes_before_relaxing": "SrN, Ti at 1.9 Å, N₂ at 2.6 Å", "on_the_relaxed_bare_face": "each element's outermost atom lies at a depth of 0.0 Å for Sr, 0.1 Å for N and 1.9 Å for Ti", "hse06_gap_eV": 1.92, "r2scan_rvv10_gap_without_spin_orbit_coupling_eV": 1.15, "spin_orbit_coupling_included": true, "bare_ionisation_energy_eV": 3.2, "bare_electron_affinity_eV": 1.29}, "film": {"formula": "Co2MnSi", "space_group": "Fm-3m", "lattice_lengths_A": [5.573, 5.573, 5.573], "face": "(110)", "cells_in_the_ending": 1, "outer_planes_before_relaxing": "Co₂MnSi, Co₂MnSi at 2.0 Å", "on_the_relaxed_bare_face": "each element's outermost atom lies at a depth of 0.0 Å for Mn, 0.1 Å for Co and 0.2 Å for Si", "note": "The lattice lengths are the unstrained crystal's, and the bare levels the strained film's.", "bare_work_function_eV": 4.78}, "fit": "2 cells of Co₂MnSi(110) on 3 of SrTiN₂(001), with [1-10] along [100], in 45.1 Å² and 120 atoms; the film is strained by +4.3% and −1.6% in the plane and −1.5% along its normal", "values": {"electron_barrier_eV": 0.86, "hole_barrier_eV": 1.06, "work_of_separation_J_per_m2": 1.06, "shortest_distance_across_A": 1.97, "interface_dipole_eV": 2.64}, "standard_errors": {}, "definitions": {"electron_barrier_eV": "The substrate's conduction edge less the Fermi level.", "hole_barrier_eV": "The Fermi level less the substrate's valence edge.", "work_of_separation_J_per_m2": "The energy to part the interface into two relaxed slabs, with the film still strained.", "shortest_distance_across_A": "The shortest distance between an atom of the substrate and one of the film.", "interface_dipole_eV": "How far joining raises the film's levels against the substrate's, from where a common vacuum level puts them."}, "search": ["the learned potential PET-MAD, with D3's dispersion, relaxed 32 placings, and has a work of separation of 1.08 J/m² for this one", "SrTiN₂ ends, before relaxing and in one cell of its face, in SrN, Ti at 1.9 Å, N₂ at 2.6 Å", "Co₂MnSi ends, before relaxing and in one cell of its face, in Co₂MnSi, Co₂MnSi at 2.0 Å", "the potential has no spin, and was given Ni in place of Co", "in the search, ferromagnetic Co₂MnSi kept its bulk's structure throughout"], "other_endings": [], "bonding": "shortest distance across 1.97 Å (Mn–N, the film's atom first); contacts within 1.17 times their covalent radii and 0.7 Å of both atoms' shortest: Mn–N 2.2 per nm² at 1.97 Å, Co–Sr 13.3 per nm² at 2.91–3.57 Å, Mn–Sr 4.4 per nm² at 3.45 Å, Si–Sr 4.4 per nm² at 3.57 Å", "structure": {"cell_A": [[3.877, 0.0, 0.0], [0.0, 11.631, 0.0], [0.0, 0.0, 48.0]], "symbols": "Sr N Ti N N Ti N Sr Sr N Ti N N Ti N Sr Sr N Ti N N Ti N Sr Sr N Ti N N Ti N Sr Sr N Ti N N Ti N Sr Sr N Ti N N Ti N Sr Sr N Ti N N Ti N Sr Sr N Ti N N Ti N Sr Sr N Ti N N Ti N Sr Co Co Mn Si Co Co Mn Si Co Co Mn Si Co Co Mn Si Co Co Mn Si Co Co Mn Si Co Co Mn Si Co Co Mn Si Co Co Mn Si Co Co Mn Si Co Co Mn Si Co Co Mn Si", "substrate_atoms": 72, "positions_from_the_learned_potential_A": [[0.01, 1.94, 7.25], [1.94, 0.0, 7.41], [1.94, 0.0, 9.22], [3.87, 0.0, 9.88], [1.93, 1.94, 9.88], [3.88, 1.94, 10.54], [0.0, 1.94, 12.37], [1.94, 0.0, 12.47], [0.0, 1.94, 14.96], [1.94, 0.0, 15.07], [1.94, 0.0, 16.9], [0.0, 0.0, 17.57], [1.94, 1.94, 17.57], [0.0, 1.94, 18.23], [0.0, 1.94, 20.06], [1.94, 0.0, 20.17], [0.0, 1.94, 22.66], [1.94, 0.0, 22.76], [1.94, 11.63, 24.6], [3.87, 11.63, 25.21], [1.94, 1.94, 25.2], [3.88, 1.94, 25.89], [3.88, 1.93, 27.67], [1.94, 0.02, 28.09], [0.01, 5.82, 7.25], [1.94, 3.88, 7.41], [1.94, 3.88, 9.22], [3.87, 3.88, 9.88], [1.93, 5.82, 9.88], [3.88, 5.82, 10.54], [0.0, 5.82, 12.37], [1.94, 3.88, 12.47], [0.0, 5.82, 14.96], [1.94, 3.88, 15.07], [1.94, 3.88, 16.9], [0.0, 3.88, 17.57], [1.94, 5.82, 17.57], [0.0, 5.82, 18.23], [0.0, 5.82, 20.06], [1.94, 3.88, 20.17], [0.0, 5.82, 22.66], [1.94, 3.88, 22.76], [1.94, 3.88, 24.6], [3.88, 3.88, 25.22], [1.94, 5.83, 25.21], [3.88, 5.82, 25.9], [3.88, 5.81, 27.68], [1.93, 3.89, 28.03], [0.01, 9.7, 7.25], [1.94, 7.75, 7.41], [1.94, 7.76, 9.22], [3.87, 7.76, 9.88], [1.93, 9.7, 9.88], [3.88, 9.69, 10.54], [0.0, 9.69, 12.37], [1.94, 7.75, 12.47], [0.0, 9.69, 14.96], [1.94, 7.75, 15.07], [1.94, 7.75, 16.9], [0.0, 7.75, 17.57], [1.94, 9.69, 17.57], [0.0, 9.69, 18.23], [0.0, 9.69, 20.06], [1.94, 7.75, 20.17], [0.0, 9.69, 22.66], [1.94, 7.75, 22.76], [1.94, 7.76, 24.6], [3.88, 7.77, 25.23], [1.94, 9.7, 25.25], [3.88, 9.7, 25.94], [0.0, 9.72, 27.73], [1.93, 7.76, 28.08], [3.86, 5.88, 40.75], [3.86, 8.79, 40.75], [1.92, 7.34, 40.75], [1.92, 10.24, 40.75], [1.92, 8.79, 38.81], [1.92, 5.88, 38.81], [3.86, 10.24, 38.81], [3.86, 7.34, 38.81], [3.86, 5.88, 36.87], [3.86, 8.79, 36.87], [1.92, 7.34, 36.87], [1.92, 10.24, 36.87], [1.92, 8.79, 34.93], [1.92, 5.88, 34.93], [3.86, 10.24, 34.93], [3.86, 7.34, 34.93], [3.86, 5.88, 32.99], [3.86, 8.79, 32.99], [1.92, 7.34, 32.99], [1.92, 10.24, 32.99], [1.92, 8.79, 31.05], [1.92, 5.88, 31.05], [3.86, 10.24, 31.05], [3.86, 7.34, 31.05], [3.86, 0.07, 40.75], [3.86, 2.97, 40.75], [1.92, 1.52, 40.75], [1.92, 4.43, 40.75], [1.92, 2.97, 38.81], [1.92, 0.07, 38.81], [3.86, 4.43, 38.81], [3.86, 1.52, 38.81], [3.86, 0.07, 36.87], [3.86, 2.97, 36.87], [1.92, 1.52, 36.87], [1.92, 4.43, 36.87], [1.92, 2.97, 34.93], [1.92, 0.07, 34.93], [3.86, 4.43, 34.93], [3.86, 1.52, 34.93], [3.86, 0.07, 32.99], [3.86, 2.97, 32.99], [1.92, 1.52, 32.99], [1.92, 4.43, 32.99], [1.92, 2.97, 31.05], [1.92, 0.07, 31.05], [3.86, 4.43, 31.05], [3.86, 1.52, 31.05]], "relaxed_positions_A": [[0.01, 1.94, 7.25], [1.94, 0.0, 7.41], [1.94, 0.0, 9.22], [3.87, 0.0, 9.88], [1.93, 1.94, 9.88], [3.88, 1.94, 10.54], [0.0, 1.94, 12.37], [1.94, 0.0, 12.47], [0.0, 1.94, 14.96], [1.94, 0.0, 15.07], [1.94, 0.0, 16.9], [0.0, 0.0, 17.57], [1.94, 1.94, 17.57], [0.0, 1.94, 18.23], [0.0, 1.94, 20.06], [1.94, 0.0, 20.17], [0.0, 1.94, 22.66], [1.94, 0.0, 22.76], [1.94, 11.61, 24.6], [3.88, 11.58, 25.27], [1.94, 1.91, 25.18], [3.88, 1.94, 25.84], [3.88, 1.98, 27.62], [1.94, 0.15, 27.89], [0.01, 5.82, 7.25], [1.94, 3.88, 7.41], [1.94, 3.88, 9.22], [3.87, 3.88, 9.88], [1.93, 5.82, 9.88], [3.88, 5.82, 10.54], [0.0, 5.82, 12.37], [1.94, 3.88, 12.47], [0.0, 5.82, 14.96], [1.94, 3.88, 15.07], [1.94, 3.88, 16.9], [0.0, 3.88, 17.57], [1.94, 5.82, 17.57], [0.0, 5.82, 18.23], [0.0, 5.82, 20.06], [1.94, 3.88, 20.17], [0.0, 5.82, 22.66], [1.94, 3.88, 22.76], [1.94, 3.88, 24.56], [3.88, 3.88, 25.19], [1.94, 5.84, 25.18], [3.88, 5.82, 25.85], [3.88, 5.77, 27.63], [1.94, 3.88, 27.81], [0.01, 9.7, 7.25], [1.94, 7.75, 7.41], [1.94, 7.76, 9.22], [3.87, 7.76, 9.88], [1.93, 9.7, 9.88], [3.88, 9.69, 10.54], [0.0, 9.69, 12.37], [1.94, 7.75, 12.47], [0.0, 9.69, 14.96], [1.94, 7.75, 15.07], [1.94, 7.75, 16.9], [0.0, 7.75, 17.57], [1.94, 9.69, 17.57], [0.0, 9.69, 18.23], [0.0, 9.69, 20.06], [1.94, 7.75, 20.17], [0.0, 9.69, 22.66], [1.94, 7.75, 22.76], [1.94, 7.78, 24.6], [3.88, 7.81, 25.27], [1.94, 9.69, 25.42], [3.88, 9.7, 26.05], [-0.0, 9.7, 27.96], [1.94, 7.61, 27.89], [3.87, 5.39, 40.4], [3.87, 8.3, 40.4], [1.93, 6.84, 40.4], [1.93, 9.75, 40.4], [1.93, 8.3, 38.46], [1.93, 5.39, 38.46], [3.87, 9.75, 38.46], [3.87, 6.84, 38.46], [3.87, 5.39, 36.52], [3.87, 8.3, 36.52], [1.93, 6.84, 36.52], [1.93, 9.75, 36.52], [1.94, 8.31, 34.58], [1.94, 5.4, 34.57], [3.88, 9.75, 34.58], [3.88, 6.86, 34.57], [3.87, 5.39, 32.64], [3.88, 8.38, 32.6], [1.94, 6.87, 32.67], [1.94, 9.75, 32.61], [1.94, 8.27, 30.75], [1.94, 5.52, 30.71], [3.88, 9.72, 29.93], [3.87, 6.91, 30.81], [3.87, -0.43, 40.4], [3.87, 2.48, 40.4], [1.93, 1.03, 40.4], [1.93, 3.94, 40.4], [1.93, 2.48, 38.46], [1.93, -0.43, 38.46], [3.87, 3.94, 38.46], [3.87, 1.03, 38.46], [3.87, -0.43, 36.52], [3.87, 2.48, 36.52], [1.93, 1.03, 36.52], [1.93, 3.94, 36.52], [1.94, 2.48, 34.57], [1.94, -0.44, 34.58], [3.88, 3.94, 34.58], [3.88, 1.01, 34.57], [3.88, -0.51, 32.6], [3.88, 2.48, 32.64], [1.94, 1.0, 32.66], [1.94, 3.93, 32.6], [1.94, 2.35, 30.71], [1.94, -0.4, 30.75], [3.88, 3.94, 30.66], [3.88, 0.96, 30.8]], "largest_force_eV_per_A": 0.029}, "run_times": ["structure search with the learned potential PET-MAD and D3 (120 atoms): 124 s on 16 vCPUs (AMD EPYC).", "r²SCAN+rVV10 potentials and edges of a bulk crystal in our DFT code (8 atoms): 14 s on 16 vCPUs (AMD EPYC).", "HSE06 band edges of a bulk crystal in our DFT code (8 atoms): 4 s on 16 vCPUs (AMD EPYC).", "r²SCAN+rVV10 relaxation of a slab in our DFT code, 4 runs (48 to 120 atoms): 72 to 3,648 s each on 16 vCPUs (Intel Xeon).", "r²SCAN+rVV10 single point of a slab in our DFT code (120 atoms): 573 s on 60 vCPUs (Intel Xeon).", "r²SCAN+rVV10 single point of a slab in our DFT code, 2 runs (48 to 72 atoms): 127 to 191 s each on 16 vCPUs (Intel Xeon)."]}